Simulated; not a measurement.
{"series": "N replaced by 3 X (4.8 per nm², or 1/2 for each (1×1) cell of the unreconstructed face), on bare ZrN(100)", "what_changes": "the halogen X", "about": "These values are gathered from the members' own records, and the series may have further members that aren't given here. A pair of members is compared in the methods that have both. The methods disagree on it if two put it in opposite orders, each by more than any stated margin, and it's otherwise too close to tell if one is within that margin. Signs are counted likewise. A percentage is null where the mean size is within the margin. Agreement between methods doesn't show that they're right.", "quantities": [{"quantity": "the mean energy of N(surface) + 3 HX(g) → 3 X(surface) + NH₃(g), in eV", "methods_and_checks": ["r²SCAN+rVV10, on the lowest structures that a search on learned potentials and DFT's relaxations found. A mean or a change counts from the starting surface. RPBE and rev-vdW-DF2 are single points on the r²SCAN+rVV10 structures and lattice, and of those only rev-vdW-DF2 has dispersion. The cell keeps the untreated lattice, so a modified layer can be strained. Energies have no zero-point, thermal or spin–orbit terms, and none is a barrier. These values haven't been checked against measurements."], "members": [{"member": "F", "note": "Back bonds broken in the cell, besides those of the atoms that were exchanged: 3. Added atoms that lie beneath a neighbour: 1. Atoms other than H, N, O, S and halogens that lie over 1.2 Å from the starting places that they best match: 2 Zr (up to 5.7 Å; 2 lifted by over 1.5 Å, and at most 2.6). New bonds among the surface's own atoms: 1 Zr–N. Its own record lists a doubt.", "r²SCAN+rVV10": -4.3, "RPBE": -3.44, "rev-vdW-DF2": -3.76}, {"member": "Cl", "note": "Back bonds broken in the cell, besides those of the atoms that were exchanged: 2. Added atoms that lie beneath a neighbour: 0. Atoms other than H, N, O, S and halogens that lie over 1.2 Å from the starting places that they best match: 2 Zr (up to 3.2 Å; 2 lifted by over 1.5 Å, and at most 2.4).", "r²SCAN+rVV10": -3.54, "RPBE": -2.0, "rev-vdW-DF2": -3.11}], "agreement": {"margin": 0.03, "all methods": {"on_each_member's_sign": {"agree": 2, "disagree": 0}, "on_each_pair's_order": {"agree": 1, "disagree": 0}}, "RPBE against r²SCAN+rVV10": {"on_each_member's_sign": {"agree": 2, "disagree": 0}, "on_each_pair's_order": {"agree": 1, "disagree": 0}, "mean_difference": 1.2, "mean_absolute_difference_as_percent_of_the_mean_size": 30.6, "mean_absolute_difference_in_changes_between_members_as_percent_of_their_mean_size": 89.5}, "rev-vdW-DF2 against r²SCAN+rVV10": {"on_each_member's_sign": {"agree": 2, "disagree": 0}, "on_each_pair's_order": {"agree": 1, "disagree": 0}, "mean_difference": 0.485, "mean_absolute_difference_as_percent_of_the_mean_size": 12.4, "mean_absolute_difference_in_changes_between_members_as_percent_of_their_mean_size": 14.5}}}, {"quantity": "the change of the work function, in eV", "methods_and_checks": ["r²SCAN+rVV10, on the lowest structures that a search on learned potentials and DFT's relaxations found. A mean or a change counts from the starting surface. RPBE and rev-vdW-DF2 are single points on the r²SCAN+rVV10 structures and lattice, and of those only rev-vdW-DF2 has dispersion. The cell keeps the untreated lattice, so a modified layer can be strained. Energies have no zero-point, thermal or spin–orbit terms, and none is a barrier. These values haven't been checked against measurements. A rebuilt layer's shift of levels depends on the structure that its search ended in, which all the methods share. In 76 such layers a second search moved it by a mean 22% (0.24 eV) in r²SCAN+rVV10, and by up to 2 eV, with a change of sign. It moved 78 plain overlayers' shifts by a mean 4%, and seven of those by 0.05 to 0.5 eV."], "members": [{"member": "F", "note": "Its own record lists a doubt.", "r²SCAN+rVV10": 2.36, "RPBE": 2.4, "rev-vdW-DF2": 2.16}, {"member": "Cl", "r²SCAN+rVV10": 2.51, "RPBE": 2.54, "rev-vdW-DF2": 2.24}], "agreement": {"margin": 0.03, "all methods": {"on_each_member's_sign": {"agree": 2, "disagree": 0}, "on_each_pair's_order": {"agree": 1, "disagree": 0}}, "RPBE against r²SCAN+rVV10": {"on_each_member's_sign": {"agree": 2, "disagree": 0}, "on_each_pair's_order": {"agree": 1, "disagree": 0}, "mean_difference": 0.035, "mean_absolute_difference_as_percent_of_the_mean_size": 1.4, "mean_absolute_difference_in_changes_between_members_as_percent_of_their_mean_size": 6.7}, "rev-vdW-DF2 against r²SCAN+rVV10": {"on_each_member's_sign": {"agree": 2, "disagree": 0}, "on_each_pair's_order": {"agree": 1, "disagree": 0}, "mean_difference": -0.235, "mean_absolute_difference_as_percent_of_the_mean_size": 9.7, "mean_absolute_difference_in_changes_between_members_as_percent_of_their_mean_size": 46.7}}}, {"quantity": "the energy to take off ZrX(g), in eV", "methods_and_checks": ["r²SCAN+rVV10. Each value is one local removal from the lowest structure that a search found, with ligands from within 5 Å. What stays behind was only relaxed, so a value is an upper bound, and can jump by several eV between members with the atom that was within reach and how well its hole heals. All the methods share those structures, so their agreement doesn't make such a jump a trend in etching. None has been checked against a measurement. RPBE and rev-vdW-DF2 are single points on the r²SCAN+rVV10 structures and lattice, and of those only rev-vdW-DF2 has dispersion. The cell keeps the untreated lattice, so a modified layer can be strained. Energies have no zero-point, thermal or spin–orbit terms, and none is a barrier."], "members": [{"member": "F", "note": "Bonds cut: 1 Zr–N and 4 Zr–F. It had 1 of its 1 ligand already. Its own record lists a doubt.", "r²SCAN+rVV10": 5.09, "RPBE": 3.88, "rev-vdW-DF2": 5.07}, {"member": "Cl", "note": "Bonds cut: 1 Zr–N and 3 Zr–Cl. It had 1 of its 1 ligand already.", "r²SCAN+rVV10": 6.31, "RPBE": 4.72, "rev-vdW-DF2": 6.7}], "agreement": {"margin": 0.03, "all methods": {"on_each_member's_sign": {"agree": 2, "disagree": 0}, "on_each_pair's_order": {"agree": 1, "disagree": 0}}, "RPBE against r²SCAN+rVV10": {"on_each_member's_sign": {"agree": 2, "disagree": 0}, "on_each_pair's_order": {"agree": 1, "disagree": 0}, "mean_difference": -1.4, "mean_absolute_difference_as_percent_of_the_mean_size": 24.6, "mean_absolute_difference_in_changes_between_members_as_percent_of_their_mean_size": 31.1}, "rev-vdW-DF2 against r²SCAN+rVV10": {"on_each_member's_sign": {"agree": 2, "disagree": 0}, "on_each_pair's_order": {"agree": 1, "disagree": 0}, "mean_difference": 0.185, "mean_absolute_difference_as_percent_of_the_mean_size": 3.6, "mean_absolute_difference_in_changes_between_members_as_percent_of_their_mean_size": 33.6}}}, {"quantity": "the energy to take off ZrX₄(g), in eV", "methods_and_checks": ["r²SCAN+rVV10. Each value is one local removal from the lowest structure that a search found, with ligands from within 5 Å. What stays behind was only relaxed, so a value is an upper bound, and can jump by several eV between members with the atom that was within reach and how well its hole heals. All the methods share those structures, so their agreement doesn't make such a jump a trend in etching. None has been checked against a measurement. RPBE and rev-vdW-DF2 are single points on the r²SCAN+rVV10 structures and lattice, and of those only rev-vdW-DF2 has dispersion. The cell keeps the untreated lattice, so a modified layer can be strained. Energies have no zero-point, thermal or spin–orbit terms, and none is a barrier."], "members": [{"member": "F", "note": "Bonds cut: 1 Zr–N and 4 Zr–F. It had 4 of its 4 ligands already. Its own record lists a doubt.", "r²SCAN+rVV10": 3.08, "RPBE": 0.82, "rev-vdW-DF2": 2.45}, {"member": "Cl", "note": "Bonds cut: 1 Zr–N and 3 Zr–Cl. It had 4 of its 4 ligands already.", "r²SCAN+rVV10": 2.39, "RPBE": -0.55, "rev-vdW-DF2": 2.08}], "agreement": {"margin": 0.03, "all methods": {"on_each_member's_sign": {"agree": 1, "disagree": 1}, "on_each_pair's_order": {"agree": 1, "disagree": 0}}, "RPBE against r²SCAN+rVV10": {"on_each_member's_sign": {"agree": 1, "disagree": 1}, "on_each_pair's_order": {"agree": 1, "disagree": 0}, "mean_difference": -2.6, "mean_absolute_difference_as_percent_of_the_mean_size": 95.1, "mean_absolute_difference_in_changes_between_members_as_percent_of_their_mean_size": 98.6}, "rev-vdW-DF2 against r²SCAN+rVV10": {"on_each_member's_sign": {"agree": 2, "disagree": 0}, "on_each_pair's_order": {"agree": 1, "disagree": 0}, "mean_difference": -0.47, "mean_absolute_difference_as_percent_of_the_mean_size": 17.2, "mean_absolute_difference_in_changes_between_members_as_percent_of_their_mean_size": 46.4}}}]}